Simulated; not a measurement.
{"property": "binding of a point defect to a dislocation", "host": "Ta", "host_structure": "bcc", "dislocation": "1/2⟨111⟩ edge dislocation", "burgers_vector": "1/2⟨111⟩, 2.84 Å long", "line": "⟨112⟩", "glide_plane": "{110}", "defect": "interstitial B", "series": ["Interstitials at the 1/2⟨111⟩ edge dislocation in Ta, by defect", "Interstitial B at the dislocations of Ta, by dislocation", "Interstitial B at the 1/2⟨111⟩ edge dislocation in bcc elements, by host"], "definition": "The defect's energy in the perfect crystal less that at its best place found at the core, each over the same cell without it, so that a positive value means attraction. The defect is defined by the atoms added and removed, and may take any shape.", "cell": "A periodic cell of 414 atoms, 8.0 Å long along the line, has two straight dislocations of opposite sign. Each lies 20 Å from the nearest other, and the cell was strained to cancel its mean normal stresses across the line, which leaves shear stresses of up to 0.3 GPa. One dislocation takes the defect.", "method": "Plane-wave PAW DFT in our DFT code, at 0 K, with no vibrations or spin–orbit coupling. Every run has a cutoff of 330 eV (the middle of its fade, and below the program's default for many elements), with our DFT code's larger frozen core for Ta, and Gaussian smearing of 0.25 eV. PBEsol relaxed the structures, at its own lattice. The values in r²SCAN and RPBE are single points on those, scaled to each one's own volume. Each supercell's energy follows our DFT code's search for lower electronic states, magnetic ones included. The reference is a perfect supercell of 216 atoms with the same length along the line. Forces are under 0.02 eV/Å, with the atoms over 11 Å across the line from the defect held, on a 1×1×2 k-mesh that is shifted by a quarter step. Half-shifted meshes of 2×2×8 and 3×3×8 in the two cells, run from the same moments with no new search, change PBEsol's binding by -0.09 eV, which is added to each method's value. They also decide between places within 0.08 eV.", "search": "At the core the learned potential PET-MAD made 88 relaxations, from unlike hollows and other places and from random leaps. DFT relaxed 3 structures: the lowest of those. The perfect crystal was searched likewise, with 1 in DFT.", "known_errors": "This kind of calculation narrowly missed its check against measurements. r²SCAN gave 9 of 13 bindings within a factor of 1.5 (median error 18%), while H in Al, N in Fe, O in Ta and Ag in Al were 36 to 70% too weak. Differences between like cases had 13 of 16 signs right, but a median error of 53%, where 50% was allowed. That covers only the hosts Al, Fe, Ni, Cu, Ag, Ta and W. In a test with embedded-atom potentials, this cell bound a vacancy 8% more strongly in W and 2% more strongly in Fe than a cell over twice as wide. In 5 DFT repeats, a line at least half as long again changed the binding by 0.015 eV (3%) on average. In 11 random cases, a search twice as wide and from another seed changed none by over 0.03 eV (3%). On nine bindings in Al, Cu, Mo and W, eight of them in smaller cells, r²SCAN in VASP differed by 0.012 eV (2%) on average, and by at most 0.035 eV (9%). On 27 in Al, Nb and Ta it differed by 0.029 eV (4%) on average, and most for Fe, whose moments differed too: by 0.12 eV (14%) in Ta, and by 0.23 eV in Nb, where our DFT code found no binding. In 58 tests of r²SCAN, PBEsol and RPBE on small cells, these settings gave forces within 0.5% of those at 600 eV with the default cores.", "binding_energy_eV": {"PBEsol": 1.02, "r²SCAN": 0.91, "RPBE": 0.82}, "agreement": "All find attraction. They span 0.20 eV, or 22% of their mean size.", "by_place": {"about": "PBEsol's binding at each unlike place that it relaxed, on the relaxations' mesh, plus the finer meshes' change of the best place's binding. So the other rows can be 0.1 eV off.", "columns": ["x from the core's middle (Å)", "y", "the clean site's volume (% over the crystal's)", "nearest atoms", "binding (eV)"], "rows": [[0.0, 0.8, 1.2, "8 Ta at 2.26–2.74 Å", 1.02], [-1.0, 0.9, 3.7, "7 Ta at 2.25–2.81 Å", 1.02], [0.5, 1.4, 4.9, "7 Ta at 2.20–2.50 Å", 0.95]]}, "structures_in_PBEsol": {"about": "Of the main states. Atoms are given in Å from the guest, with z along the line, and at the core y normal to {110}. The crystal's nearest neighbours are 2.84 Å apart. An interstitial's clean site is the six nearest atoms of the clean cell. A Löwdin charge depends on its basis, and suits only a comparison of the two places.", "clean_core": {"atoms_unlike_the_crystal's_by_common_neighbour_analysis_in_8.04_ang_of_line": {"other": 13}}, "at_the_core": {"ang_from_the_core's_middle": 0.8, "side": "on the glide plane", "clean_site's_Voronoi_volume_percent_over_the_crystal's": 1.2, "nearest_atoms": "8 Ta at 2.26–2.74 Å", "host_atoms_that_moved_over_0.3_bonds": 0, "Lowdin_charge_e": -0.8, "moment_added_to_the_cell_muB": 0.0, "atoms": ["B 0.00 0.00 0.00", "Ta -2.04 0.98 -0.01", "Ta 2.04 0.97 0.03", "Ta 0.96 -1.62 -1.32", "Ta -0.95 -1.62 1.33", "Ta -1.64 -1.43 -1.41", "Ta 1.65 -1.43 1.42", "Ta 0.42 0.89 -2.54", "Ta -0.43 0.89 2.55", "Ta -0.54 3.16 -1.31", "Ta 0.55 3.16 1.34", "Ta 0.00 -3.97 0.01", "Ta -3.51 -1.37 1.25", "Ta 3.53 -1.38 -1.22", "Ta -2.76 1.01 -2.73", "Ta 2.76 1.00 2.75"]}, "in_the_perfect_crystal": {"nearest_atoms": "6 Ta at 2.09–2.26 Å", "host_atoms_that_moved_over_0.3_bonds": 0, "Lowdin_charge_e": -0.8, "moment_added_to_the_cell_muB": 0.0, "atoms": ["B 0.00 0.00 0.00", "Ta -1.20 -1.47 -0.86", "Ta 1.20 1.47 0.86", "Ta -1.84 1.13 0.65", "Ta 1.84 -1.13 -0.65", "Ta 0.00 -1.14 1.95", "Ta 0.00 1.14 -1.95", "Ta -2.86 -1.18 1.96", "Ta 2.86 1.18 -1.96", "Ta -0.93 1.18 3.34", "Ta 0.93 -1.18 -3.34", "Ta -0.93 3.50 -0.64", "Ta 0.93 -3.49 0.64", "Ta -2.85 1.14 -2.03", "Ta 2.85 -1.14 2.03", "Ta -1.94 -3.59 0.67", "Ta -3.91 -1.18 -0.70", "Ta 1.94 3.59 -0.67", "Ta 3.91 1.18 0.70", "Ta -0.01 3.58 2.08", "Ta 0.01 -3.58 -2.08", "Ta 1.93 1.18 3.48", "Ta -1.93 -1.19 -3.48"]}}, "run_times": ["PBEsol relaxation of the host alone in the dipole's cell, with a search for lower electronic states, in our DFT code (414 atoms): 88 s on one H200.", "a search of a defect's sites and shapes, with the learned potential PET-MAD, 2 runs (216 to 414 atoms): 146 to 248 s each on 16 vCPUs (Intel Xeon).", "PBEsol relaxation of the defect in the dipole's cell, with a search for lower electronic states, in our DFT code, 3 runs (415 atoms): 83 to 93 s each on one H100.", "PBEsol single point of the host alone in the dipole's cell, on a finer mesh, in our DFT code (414 atoms): 34 s on one H100.", "PBEsol single point of the defect in the dipole's cell, on a finer mesh, in our DFT code, 3 runs (415 atoms): 31 to 32 s each on one H100.", "r²SCAN single point of the defect in the dipole's cell, with a search for lower electronic states, in our DFT code (415 atoms): 120 s on one H100.", "r²SCAN single point of the host alone in the dipole's cell, with a search for lower electronic states, in our DFT code (414 atoms): 118 s on one H100.", "RPBE single point of the defect in the dipole's cell, with a search for lower electronic states, in our DFT code (415 atoms): 66 s on one H100.", "RPBE single point of the host alone in the dipole's cell, with a search for lower electronic states, in our DFT code (414 atoms): 64 s on one H200.", "PBEsol relaxation of the host alone in the perfect supercell, with a search for lower electronic states, in our DFT code (216 atoms): 687 s on 16 vCPUs (AMD EPYC).", "PBEsol relaxation of the defect in the perfect supercell, with a search for lower electronic states, in our DFT code (217 atoms): 2,527 s on 16 vCPUs (AMD EPYC).", "PBEsol single point of the host alone in the perfect supercell, on a finer mesh, in our DFT code (216 atoms): 20 s on one H200.", "PBEsol single point of the defect in the perfect supercell, on a finer mesh, in our DFT code (217 atoms): 20 s on one H100.", "r²SCAN single point of the defect in the perfect supercell, with a search for lower electronic states, in our DFT code (217 atoms): 1,412 s on 16 vCPUs (AMD EPYC).", "r²SCAN single point of the host alone in the perfect supercell, with a search for lower electronic states, in our DFT code (216 atoms): 1,145 s on 16 vCPUs (AMD EPYC).", "RPBE single point of the defect in the perfect supercell, with a search for lower electronic states, in our DFT code (217 atoms): 1,070 s on 16 vCPUs (AMD EPYC).", "RPBE single point of the host alone in the perfect supercell, with a search for lower electronic states, in our DFT code (216 atoms): 814 s on 16 vCPUs (AMD EPYC)."]}